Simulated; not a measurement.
{"reaction": "PtF6 + SiF2 → Pt(SiF3)F5", "what": "Insertion in the gas: SiF2 inserts into the Pt–F bond.", "about": "One reaction of two uncharged molecules in the gas. The first is a precursor for atomic layer or chemical vapour deposition, a fragment of one or the product of its earlier exchanges, and the other a co-reactant, etchant, by-product or radical that it may meet. Such reactions run where doses overlap, and are only analogues of those on a surface. The reaction was listed by rule, so the same pair may react faster in another way, and its molecules may never have been made. Each is taken as a monomer, though some, such as BH3 and many of Al's, dimerise. Formulas show which atoms are joined, and no multiple bonds.", "method": {"program": "PySCF 2.15.1, in Gaussian basis sets with density fitting. Elements beyond Kr have scalar-relativistic core potentials, and lighter ones no relativity.", "search": "The learned potential OrbMol-v2 searched each molecule's shapes, conformers and spins. It sought the path from random guesses with the bonds half made, and by drawing the free molecules together, and followed each saddle down on both sides. Isomers of one complex are taken to interconvert freely.", "structures": "The lowest few forms of each molecule and the lowest path's saddles were relaxed in ωB97X-D3(BJ), in def2-TZVP with def2-SVP on C and H. So were that path's intermediates, and the reactants' complex and the deepest one where the potential binds them by over 34 kJ/mol, in one whole spin. That functional also gave the harmonic vibrations (by finite differences), the dipoles, the Mayer bond orders and the Hirshfeld charges, whose free atoms are spherical, spin-restricted Hartree–Fock ones."}, "no_result": "No minimum was found in which Pt(SiF3)F5 stays as it's written. In ωB97X-D3(BJ) the lowest of its 9 starts relaxed to a form in which a new F–Si bond has formed and a ligand has left the Pt. So no path was sought.", "run_times": ["search over shapes, conformers and spins, with the learned potential OrbMol-v2, 3 runs (3 to 10 atoms): 10 to 87 s each on 4 vCPUs (AMD EPYC, Intel Xeon).", "ωB97X-D3(BJ) relaxations and vibrations, and single points in four functionals, in PySCF, 2 runs (7 to 10 atoms): 4,288 to 10,894 s each on 16 vCPUs (AMD EPYC).", "ωB97X-D3(BJ) relaxations and vibrations, and single points in four functionals, in PySCF (3 atoms): 40 s on 4 vCPUs (AMD EPYC)."]}